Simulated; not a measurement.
{"material": "amorphous Si₁₁Ga₅Te₈₄", "family": "chalcogenide glasses", "design": {"Ge": 0, "As": 0, "Sb": 0, "Si": 11, "Ga": 5, "chalcogens": {"Te": 100}}, "nominal_atomic_percent": {"Si": 11, "Ga": 5, "Te": 84.0}, "method": "One small cell of this glass, which a learned potential quenched from the melt. r²SCAN-D3 in the DFT code relaxed the atoms without spin, in a cell whose volume the potential had set, and HSE06 was run on the result. A gap lies between a cell's highest filled and lowest empty levels at Γ. The gap without tail states leaves about four orbitals per hundred atoms out of each band. The formation energy is from the elements' crystals, with no correction. The quench is many orders of magnitude faster than any real melt's, and the glass has no hydrogen or pores, so a deposited film may be denser or lighter. This composition may crystallise or unmix when it is really melted. In tests r²SCAN-D3 lowered the potential's resting cells by 20 to 75 meV/atom, so the potential's structures are approximate.", "check_against_measurements": "None of these values has been checked against measurements.", "atoms_in_the_cell": {"Ga": 4, "Si": 9, "Te": 68}, "shows_crystalline_order": false, "formation_energy_ev_per_atom": 0.019, "r2scan_gap_ev": 0.286, "r2scan_gap_without_tail_states_ev": 0.977, "hse06_gap_ev": 0.386, "hse06_gap_without_tail_states_ev": 1.29, "relaxation": {"converged": true, "steps": 53, "energy_change_ev": -4.285, "largest_force_left_ev_per_angstrom": 0.043}, "structure_from_the_learned_potential": {"cubic_cell_side_angstrom": 14.29, "positions_angstrom": {"Ga": [[11.589, 5.514, 6.174], [10.122, 11.513, 5.206], [8.283, 10.959, 8.58], [11.82, 13.298, 8.119]], "Si": [[3.293, 5.384, 1.517], [8.43, 2.863, 2.802], [3.862, 3.149, 10.054], [3.818, 12.217, 14.18], [9.766, 13.649, 2.333], [5.393, 3.298, 0.326], [1.822, 9.004, 9.011], [4.623, 1.515, 13.322], [4.774, 10.836, 7.335]], "Te": [[10.82, 3.033, 5.765], [3.006, 2.038, 7.913], [6.283, 2.541, 6.282], [10.189, 2.3, 11.436], [0.857, 5.404, 0.853], [7.272, 4.02, 8.399], [7.77, 6.581, 2.14], [5.365, 10.208, 14.037], [1.828, 8.583, 0.987], [10.561, 0.696, 0.345], [13.507, 11.678, 6.827], [14.093, 9.929, 12.496], [6.775, 11.934, 10.483], [4.834, 5.371, 9.359], [0.545, 3.848, 4.845], [10.885, 3.466, 2.948], [12.699, 13.203, 0.076], [12.294, 9.979, 1.306], [9.927, 2.508, 8.671], [1.912, 3.625, 11.59], [10.17, 9.405, 9.802], [13.264, 7.296, 12.172], [0.84, 5.267, 8.08], [11.692, 13.087, 3.834], [8.001, 0.564, 3.731], [7.198, 4.56, 4.232], [4.526, 13.559, 4.658], [13.318, 14.211, 11.855], [0.176, 2.972, 2.178], [7.708, 7.926, 12.994], [2.105, 1.153, 13.081], [3.02, 10.543, 5.552], [8.708, 11.52, 1.383], [3.444, 8.689, 12.726], [11.503, 4.273, 14.259], [9.649, 9.828, 12.608], [5.546, 13.957, 0.473], [1.333, 0.062, 2.286], [11.389, 12.481, 10.658], [11.784, 7.096, 0.326], [1.882, 6.768, 10.315], [7.903, 2.924, 0.315], [14.147, 10.452, 9.67], [14.075, 9.415, 3.228], [1.802, 8.259, 6.602], [10.161, 7.456, 3.11], [13.417, 6.179, 4.409], [4.82, 5.601, 13.781], [5.679, 1.638, 11.04], [1.106, 0.37, 9.068], [9.046, 6.758, 9.185], [9.519, 7.166, 5.91], [5.406, 13.296, 7.274], [8.732, 13.763, 11.27], [8.833, 5.715, 11.764], [11.622, 9.628, 6.225], [2.015, 0.375, 4.946], [4.119, 3.189, 2.495], [3.979, 10.158, 9.663], [2.164, 11.643, 1.721], [12.525, 6.001, 8.575], [12.937, 1.384, 8.147], [12.395, 4.162, 11.592], [6.841, 9.436, 6.996], [9.307, 13.076, 7.222], [7.951, 10.772, 3.935], [3.57, 7.436, 2.915], [2.671, 12.736, 12.034]]}}, "structure_relaxed_by_dft": {"cubic_cell_side_angstrom": 14.29, "positions_angstrom": {"Ga": [[11.222, 5.683, 5.683], [9.764, 11.478, 5.303], [8.23, 11.011, 8.751], [11.757, 13.064, 8.216]], "Si": [[3.518, 4.649, 2.038], [8.822, 3.033, 2.351], [3.841, 3.519, 9.867], [4.483, 12.458, 0.042], [9.57, 13.556, 2.293], [5.734, 3.402, 0.162], [1.831, 8.65, 9.285], [5.053, 1.748, 12.956], [4.632, 10.812, 7.82]], "Te": [[11.134, 3.095, 5.292], [3.372, 2.903, 7.415], [5.039, 4.739, 5.94], [10.055, 2.4, 10.8], [1.101, 4.167, 1.578], [7.353, 4.308, 8.072], [8.629, 6.878, 1.579], [5.41, 10.141, 14.244], [1.871, 8.776, 1.628], [10.456, 0.423, 0.169], [13.242, 11.427, 6.855], [13.924, 9.629, 12.544], [6.699, 11.95, 10.632], [4.464, 5.939, 10.117], [0.554, 4.834, 4.928], [11.337, 3.15, 2.54], [12.933, 13.479, 0.037], [11.906, 9.437, 0.855], [9.398, 2.475, 8.163], [1.725, 3.048, 11.273], [10.162, 9.499, 9.742], [12.784, 7.102, 11.657], [0.413, 4.831, 7.658], [11.459, 12.852, 3.797], [7.958, 0.89, 3.425], [7.676, 5.079, 3.397], [4.029, 13.803, 5.655], [13.196, 0.16, 11.701], [1.219, 2.095, 3.586], [7.247, 7.895, 12.425], [2.539, 1.295, 13.311], [2.863, 10.538, 6.057], [8.283, 11.541, 1.543], [2.739, 9.527, 13.313], [12.693, 3.494, 13.452], [9.402, 9.55, 12.505], [6.39, 14.149, 13.993], [1.421, 13.859, 2.278], [11.467, 12.358, 10.858], [12.464, 6.212, 0.02], [1.716, 6.512, 10.716], [8.261, 3.243, 14.148], [14.145, 10.203, 9.749], [14.083, 10.393, 2.286], [2.002, 8.008, 6.869], [10.432, 8.412, 3.204], [12.767, 6.748, 3.861], [4.574, 5.627, 14.237], [5.726, 1.97, 10.577], [1.347, 0.125, 8.463], [8.73, 6.601, 8.934], [9.095, 7.226, 5.765], [4.959, 13.291, 8.287], [8.857, 13.36, 11.936], [8.594, 5.657, 11.592], [11.101, 9.492, 6.47], [1.25, 14.024, 5.688], [4.823, 2.503, 2.344], [4.032, 9.678, 10.027], [3.878, 12.62, 2.483], [12.307, 6.156, 8.087], [13.042, 1.094, 8.455], [12.329, 4.224, 10.759], [6.732, 9.629, 7.087], [9.232, 13.089, 7.379], [7.434, 10.93, 4.217], [3.649, 6.229, 4.055], [2.449, 12.602, 12.825]]}}, "run_times": ["a learned potential's quench at 0.5 K/ps in LAMMPS, 4 melts to a run, 4 runs (400 atoms): 5,116 to 5,162 s each on 4 vCPUs (AMD EPYC).", "a learned potential's quench of 6 small cells in LAMMPS (81 atoms): 170 s on 4 vCPUs (AMD EPYC).", "r²SCAN-D3 relaxation, 6 runs (81 atoms): 327 to 973 s each on 16 vCPUs (AMD EPYC, Intel Xeon).", "r²SCAN-D3 single point, 6 runs (81 atoms): 10 to 16 s each on 16 vCPUs (AMD EPYC).", "HSE06 single point, 6 runs (81 atoms): 29 to 43 s each on 16 vCPUs (AMD EPYC)."]}